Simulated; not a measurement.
{"property": "nucleation of a metal on a surface: a small cluster, flat against heaped", "metal": "Mg", "atoms": 4, "substrate": "bare WC(0001), ending in W", "series": ["Mg clusters on bare WC(0001), ending in W, by the number of atoms", "Clusters of 4 atoms on bare WC(0001), ending in W, by the metal", "Clusters of 4 Mg atoms, by the substrate"], "slab": "The slab was cut from the bulk crystal, with 7 atomic layers, and W outermost on both sides. The lowest 3 are held at the bulk's places. Its cell has 84 atoms.", "method": "Plane-wave PAW DFT, with a dipole correction, a 3×3 k-mesh and 0.15 eV of Gaussian smearing, from which the energies are extrapolated to none. r²SCAN+rVV10 (cutoff 450 eV) chose the structures. RPBE (420 eV) and PBEsol (420 eV) relaxed those again wherever they give a value, with no wider search. All are on r²SCAN+rVV10's lattice. In the DFT code each final energy had a search for lower electronic states with collinear spins, which doesn't try every magnetic order. There is no spin–orbit, zero-point or thermal term, and no vibrations were calculated. The free atom is in each method's lowest state, which needn't be the real atom's.", "search": "The learned potentials PET-MAD-S v1.6.0 and PET-OMat-S v1.0.0 (with D3) and a third one relaxed 450 random, grown and altered starts, and any that split or came within 4.3 Å of its periodic image was dropped. r²SCAN+rVV10 at 450 eV on a 2×2 k-mesh shifted off Γ began to relax 18 of their low structures, and went on with 7, of which 4 had the full settings. A potential also chose some of the relaxations' steps, but every structure here ends on DFT's own forces (at most 0.06 eV/Å, or 0.08 in the other relaxed methods).", "definitions": "A cluster is heaped if an atom sits on top of others, or stands over 1.2 Å above one and clearly further from the slab, so an upright one counts. Any other is called flat, and can be tilted, puckered or even three-dimensional. Either may be a saddle. One under which a bond of the slab has parted counts apart, as reacted. Reactions, alloying and defects weren't searched for. But for their difference, the energies are of the lower of flat and heaped, and a positive binding is a gain.", "known_errors": "This method missed our own marks against measurements. In r²SCAN+rVV10, dimers' binding on metals had a median error of 47% (0.09 eV; always guessing the measured median gives 34%), too strong in 6 of 14, with the right sign in 10 of 11 changes over 0.1 eV. Lone atoms' binding, nearly all on metals, had a median error of 26% (0.53 eV; always guessing the measured median gives 15%), too strong in 21 of 26, with the right sign in 48 of 62 changes over 0.1 eV. Whether the flat cluster of six is the lower gave the observed wetting in 50 of 59 pairs, and wrongly said 'wets' in 9 and 'does not wet' in 0, while guessing that metals alone are wetted gets 50. No nitride, silica or passivated face was among these. A search of twice the effort from another seed, on 25 random pairs of this sort, ended over 0.1 eV lower for 8 of 129 structures and as much higher for 1 (by at most 1.2 eV, or 11% of that one's binding against free atoms). It found 6 forms that the first hadn't, and missed 3. With a denser mesh (and a metal one layer thicker) or a wider sheet, the binding per atom of 12 clusters of four against free atoms moved by at most 0.09 eV (2%). Heaped less flat moved by at most 0.11 eV (10% of its mean size), but for one case whose new search missed the lowest heap, by 2.0 eV.", "doubts": ["Some of these results are doubtful; see the notes after them."], "energies_eV": {"heaped less flat, for the whole cluster (positive if flat is lower)": {"r²SCAN+rVV10": 1.15, "RPBE": 0.87, "PBEsol": 1.13}, "binding per atom, against lone adatoms": {"r²SCAN+rVV10": 0.18, "RPBE": 0.25, "PBEsol": 0.24}, "binding of the last atom, against a lone adatom": {"r²SCAN+rVV10": 0.24, "RPBE": 0.38, "PBEsol": 0.36}, "energy per atom over the bulk metal": {"r²SCAN+rVV10": -0.35, "RPBE": -0.2, "PBEsol": -0.34}, "binding per atom, against free atoms": {"r²SCAN+rVV10": 2.16, "RPBE": 1.53, "PBEsol": 2.06}, "binding against two clusters, of 2 and 2 atoms": {"r²SCAN+rVV10": 0.38, "RPBE": 0.42, "PBEsol": 0.43}}, "agreement_on_the_sign": {"heaped less flat, for the whole cluster (positive if flat is lower)": "all 3 methods agree", "binding per atom, against lone adatoms": "all 3 methods agree"}, "structures_in_r²SCAN+rVV10": {"surface_cell_ang": [[10.07, 0.0], [-5.04, 8.72]], "flat": {"shape": "planar", "raised_atoms": 0, "distances_between_neighbours_ang": [2.89, 2.89, 3.02, 3.12, 3.12], "each_atom's_nearest_in_the_slab_ang": ["W 2.83, W 3.05, W 3.06", "W 2.87, W 2.94, W 2.94", "W 2.83, W 3.05, W 3.05", "W 2.82, W 2.93, W 2.94"], "heights_over_the_clean_slab's_highest_atom_but_H_ang": [2.47, 2.38, 2.47, 2.37], "largest_move_of_a_slab_atom_but_H_ang": 0.09, "bader_charge_e": 4.0, "atoms'_Hirshfeld_moments_muB": [0.0, 0.0, 0.0, 0.0], "moment_of_the_cell_muB": 0.0, "work_function_eV": 3.5, "binding_within_the_cluster_lifted_off_and_frozen_eV": 0.78, "binding_of_that_frozen_cluster_to_the_slab_eV": 7.87, "distance_to_its_periodic_image_ang": 4.9, "atoms_from_its_middle_ang": ["Mg 0.07 1.51 0.05", "Mg 2.53 0.00 -0.04", "Mg 0.07 -1.51 0.05", "Mg -2.66 0.00 -0.05"], "nearest_slab_atoms_ang": ["W -1.04 0.00 -2.37", "W 1.55 1.51 -2.37", "W 1.55 -1.52 -2.37", "W 4.08 0.00 -2.45", "W -3.53 1.47 -2.44", "W -3.52 -1.48 -2.44", "W -1.00 2.92 -2.44", "W -1.00 -2.92 -2.44"]}, "heaped": {"shape": "three-dimensional", "raised_atoms": 1, "distances_between_neighbours_ang": [2.9, 2.9, 2.9, 3.22, 3.22, 3.23], "each_atom's_nearest_in_the_slab_ang": ["W 2.86, W 2.96, W 2.96", "W 2.86, W 2.96, W 2.96", "W 2.86, W 2.96, W 2.96", "W 4.89"], "heights_over_the_clean_slab's_highest_atom_but_H_ang": [2.39, 2.39, 2.39, 4.62], "largest_move_of_a_slab_atom_but_H_ang": 0.09, "bader_charge_e": 2.64, "atoms'_Hirshfeld_moments_muB": [0.0, 0.0, 0.0, 0.0], "moment_of_the_cell_muB": 0.0, "work_function_eV": 3.17, "binding_within_the_cluster_lifted_off_and_frozen_eV": 1.65, "binding_of_that_frozen_cluster_to_the_slab_eV": 5.85, "distance_to_its_periodic_image_ang": 7.5, "atoms_from_its_middle_ang": ["Mg 1.86 0.00 -0.56", "Mg -0.93 1.61 -0.56", "Mg -0.93 -1.61 -0.56", "Mg 0.00 0.00 1.67"], "nearest_slab_atoms_ang": ["W -1.69 2.93 -2.97", "W 3.38 0.00 -2.97", "W -1.69 -2.93 -2.97", "W 0.87 -1.51 -2.90", "W -1.75 0.00 -2.90", "W 0.87 1.51 -2.90"]}}, "lone_adatom": {"binding_against_the_free_atom_eV": {"r²SCAN+rVV10": 1.98, "RPBE": 1.28, "PBEsol": 1.82}, "in_r²SCAN+rVV10": {"each_atom's_nearest_in_the_slab_ang": ["W 2.87, W 2.87, W 2.87"], "heights_over_the_clean_slab's_highest_atom_but_H_ang": [2.31], "largest_move_of_a_slab_atom_but_H_ang": 0.03, "bader_charge_e": 1.07, "atoms'_Hirshfeld_moments_muB": [0.2], "moment_of_the_cell_muB": 0.5, "work_function_eV": 3.91}}, "free_atom's_unpaired_electrons": {"r²SCAN+rVV10": 0.0, "RPBE": 0.0, "PBEsol": 0.0}, "bulk_metal_cohesive_energy_eV": {"r²SCAN+rVV10": 1.82, "RPBE": 1.33, "PBEsol": 1.72}, "clean_slab_in_r²SCAN+rVV10": {"work_function_eV": 5.18}, "other_runs": "Those of the lone adatom, the clean slab and the other references are in this pair's record of two atoms, and each smaller cluster's in its own.", "notes_on_the_results": {"doubts": ["The program questioned the state or energy of the heaped cluster of 3 in r²SCAN+rVV10 (density_in_vacuum), the heaped cluster of 3 in RPBE (density_in_vacuum) and the heaped cluster of 3 in PBEsol (density_in_vacuum)."]}, "run_times": ["relaxations with a learned potential, and not DFT, 5 runs (88 atoms): 1 to 24 s each on one shared H100.", "search for a cluster's structures on the learned potential PET-MAD-S v1.6.0 (88 atoms): 408 s on 8 vCPUs (Intel Xeon).", "search for a cluster's structures on the learned potential PET-OMat-S v1.0.0 (88 atoms): 332 s on 8 vCPUs (Intel Xeon).", "r²SCAN+rVV10 points of a first look at a cluster, in the DFT code, 5 runs (88 atoms): 10 to 15 s each on one H100.", "r²SCAN+rVV10 points of a first look at a cluster (first steps chosen on PET-MAD-S v1.6.0, corrected to them), in the DFT code, 6 runs (88 atoms): 18 to 29 s each on one H100.", "r²SCAN+rVV10 points of a first look at a cluster (first steps chosen on PET-OMat-S v1.0.0, corrected to them), in the DFT code, 7 runs (88 atoms): 16 to 24 s each on one H100.", "r²SCAN+rVV10 points that relax a cluster (first steps chosen on PET-OMat-S v1.0.0, corrected to them), in the DFT code (88 atoms): 38 s on one H100.", "r²SCAN+rVV10 points that relax a cluster, with the search for lower states (first steps chosen on PET-OMat-S v1.0.0, corrected to them), in the DFT code, 2 runs (88 atoms): 40 to 51 s each on one H100.", "r²SCAN+rVV10 points that relax a cluster, with the search for lower states (first steps chosen on PET-MAD-S v1.6.0, corrected to them), in the DFT code (88 atoms): 45 s on one H100.", "r²SCAN+rVV10 points that relax a cluster, with the search for lower states, in the DFT code (88 atoms): 41 s on one H100.", "RPBE points that relax a cluster, with the search for lower states (first steps chosen on PET-OMat-S v1.0.0, corrected to them), in the DFT code (88 atoms): 33 s on one H100.", "PBEsol points that relax a cluster, with the search for lower states (first steps chosen on PET-OMat-S v1.0.0, corrected to them), in the DFT code (88 atoms): 26 s on one H100.", "r²SCAN+rVV10 single points of a cluster lifted off its slab, with the search for lower states, in the DFT code, 2 runs (4 atoms): 10 to 19 s each on one H100.", "RPBE points that relax a cluster, with the search for lower states (first steps chosen on PET-MAD-S v1.6.0, corrected to them), in the DFT code (88 atoms): 28 s on one H100.", "PBEsol points that relax a cluster, with the search for lower states (first steps chosen on PET-MAD-S v1.6.0, corrected to them), in the DFT code (88 atoms): 39 s on one H100."]}